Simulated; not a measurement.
{"material": "Fm-3m NbN(100) on Cm B₄C(010)", "family": "metals on semiconductors and insulators", "design": {"substrate": "B4C", "film": "NbN", "fit": 1}, "method": "One abrupt interface between two stoichiometric slabs in vacuum, at 0 K, with the film strained to the substrate. Indices are on the axes of each space group's standard setting. Each crystal was relaxed beforehand in r²SCAN+rVV10 in VASP. The learned potential PET-MAD ranked its faces and endings, and with D3 chose the arrangement, and but for magnetic metals and some other magnets set the film's thinning and inner displacements and each slab's far face, which DFT holds as they are. r²SCAN+rVV10 in our DFT code (PAW, 480 eV, dipole correction) relaxed up to 6 Å on each side of the interface, and the same atoms of each slab alone, for up to three pairs of endings. The values are those of the pair with the highest work of separation less the cost of its two cuts, which is the potential's less what the bare slabs gain in DFT. Band edges are those of the unstrained bulk crystals in HSE06, plus any spin–orbit shift from r²SCAN in VASP, lined up by the atoms' potentials in each slab's middle, and followed to the interface along any field there.", "check_against_measurements": {"summary": "The barriers were compared with published measurements on 249 pairs, whatever face was measured and with a pair's two barriers related by its measured gap, and were 0.45 eV off for electrons and 0.53 for holes (root mean square), with the largest misses on wide gaps. Their differences between two substrates under one metal beat predicting none, though for electrons only narrowly without the gaps of over 5 eV, but those between two metals on one substrate didn't: they were 0.44 eV off against 0.38, though 70% of those measured at 0.2 eV or more had the right sign. The works were compared with those of 62 pairs, mostly from liquid drops on ceramics or glass and then raised by 28% (the median by which the solid metals' calculated surface energies exceed their liquids' measured surface tensions), and were 0.76 J/m² too high on average, most of all on nitrides, SiC and diamond, and their differences were worse than predicting none (1.04 against 0.54 J/m²). The dipole is unchecked. Where two metals' barriers were calculated to differ by 0.65 eV or more, the measured difference was typically a third of that, so a ranking of metals is the calculation's, and may not hold in real contacts. The 25 electron barriers that were calculated at 0.6 eV or less, with 1.5 eV or more for holes, were 0.5 eV too low on average. About a fifth of the library was added after this comparison: most of its magnets, ordered alloys and semimetals, every crystal of over 24 atoms, and those with Pr, Nd or a noble gas. Eleven electron barriers with those metals, seven of them Cr's, were then 0.77 eV off, or 0.43 without Cr on BN, which was 2.2 eV too low. Three more were stopped unfinished.", "properties": {"electron barrier": {"bar": "missed, with an error in a change of substrate of 0.63 eV, against a bar of 0.40 and 1.31 for predicting no change", "least_change_taken_as_resolved": "0.65 eV"}, "hole barrier": {"bar": "missed, with an error in a change of substrate of 0.80 eV, against a bar of 0.40 and 1.71 for predicting no change", "least_change_taken_as_resolved": "0.8 eV"}}, "failed": {"a barrier's change between two metals on one substrate": "an error of 0.44 eV, against a bar of 0.40 and 0.38 for predicting no change", "work of separation": "an error in a change of 1.04 J/m², against a bar of 0.45 and 0.54 for predicting no change"}}, "known_limit": "Against measurements of liquid metals on crystals with a gap, this method's works of separation did worse than predicting no change. They are those of ideal, clean faces, and can be many times the measured ones, above all on diamond, SiC and nitrides.", "warnings": ["B₄C is a small ordered cell, which stands for a crystal whose mixed atoms are usually disordered. Its gap and band edges may differ from a random one's by a few tenths of an eV.", "Real boron carbide's gap is much narrower than any ordered cell's.", "Nothing tests how far the two crystals would react in time, or whether this interface could be grown. Other faces, endings or oxygen contents can give very different values."], "caution": "Some of these results are doubtful; see the notes after them.", "substrate": {"formula": "B4C", "space_group": "Cm", "lattice_lengths_A": [8.747, 5.592, 5.041], "face": "(010)", "cells_in_the_ending": 1, "outer_planes_before_relaxing": "B₂, B₂ at 0.5 Å, B₄C₃ at 1.4 Å, B₂ at 2.3 Å", "on_the_relaxed_bare_face": "each element's outermost atom lies at a depth of 0.0 Å for B and 1.3 Å for C", "hse06_gap_eV": 3.78, "r2scan_rvv10_gap_without_spin_orbit_coupling_eV": 3.19, "spin_orbit_coupling_included": false, "bare_ionisation_energy_eV": 6.18, "bare_electron_affinity_eV": 2.39}, "film": {"formula": "NbN", "space_group": "Fm-3m", "lattice_lengths_A": [4.404, 4.404, 4.404], "face": "(100)", "cells_in_the_ending": 1, "outer_planes_before_relaxing": "NbN, NbN at 2.2 Å", "on_the_relaxed_bare_face": "each element's outermost atom lies at a depth of 0.0 Å for N and 0.3 Å for Nb", "note": "The lattice lengths are the unstrained crystal's, and the bare levels the strained film's.", "bare_work_function_eV": 3.13}, "fit": "8 cells of NbN(100) on 2 of B₄C(010), with [010] along [100], in 77.3 Å² and 276 atoms; the film is strained by +2.6% and −2.9% in the plane and +0.4% along its normal", "values": {"electron_barrier_eV": 2.31, "hole_barrier_eV": 1.47, "work_of_separation_J_per_m2": 2.47, "shortest_distance_across_A": 1.55, "interface_dipole_eV": -1.58}, "standard_errors": {}, "definitions": {"electron_barrier_eV": "The substrate's conduction edge less the Fermi level.", "hole_barrier_eV": "The Fermi level less the substrate's valence edge.", "work_of_separation_J_per_m2": "The energy to part the interface into two relaxed slabs, with the film still strained.", "shortest_distance_across_A": "The shortest distance between an atom of the substrate and one of the film.", "interface_dipole_eV": "How far joining raises the film's levels against the substrate's, from where a common vacuum level puts them."}, "search": ["the learned potential PET-MAD, with D3's dispersion, relaxed 32 placings of 2 pairs of endings, and has a work of separation of 2.41 J/m² for this one", "B₄C ends, before relaxing and in one cell of its face, in B₂, B₂ at 0.5 Å, B₄C₃ at 1.4 Å, B₂ at 2.3 Å", "NbN ends, before relaxing and in one cell of its face, in NbN, NbN at 2.2 Å"], "other_endings": ["in the same DFT with B₄C ending in B, B₂ at 0.5 Å, B at 1.0 Å, B₄C₃ at 1.9 Å (the cut goes through a plane of B₂, and leaves it partly filled, with B), which ranks 0.53 J/m² behind: electron barrier 2.43 eV, hole barrier 1.35 eV, dipole −1.63 eV and work of separation 1.75 J/m², with a bare ionisation energy of 6.12 eV for B₄C and N–B nearest across (its joined cell's furthest atom, of Nb, moved 1.47 Å; less sure, for states deep in a bare slab's gap, a rearranged joined cell and the start of a reaction or of mixing)"], "bonding": "shortest distance across 1.55 Å (N–B, the film's atom first); contacts within 1.17 times their covalent radii and 0.7 Å of both atoms' shortest: N–B 1.3 per nm² at 1.55 Å, Nb–B 19.4 per nm² at 2.19–2.81 Å, Nb–C 2.6 per nm² at 2.24–2.62 Å", "structure": {"cell_A": [[-4.211, 7.666, 0.0], [-5.872, -7.666, 0.0], [0.0, 0.0, 43.2]], "symbols": "B B B B B B B B C C C B B B B B B B B B B B B C C C B B B B B B B B B B B B C C C B B B B B B B B B B B B C C C B B B B B B B B B B B B C C C B B B B B B B B B B B B C C C B B B B B B B B B B B B C C C B B B B B B B B B B B B C C C B B B B B B B B B B B B C C C B B B B B B B B B B B B C C C B B B B B B B B B B B B C C C B B B B B B B B B B B B C C C B B B B Nb N Nb N Nb N Nb N Nb N Nb N Nb N Nb N Nb N Nb N Nb N Nb N Nb N Nb N Nb N Nb N Nb N Nb N Nb N Nb N Nb N Nb N Nb N Nb N Nb N Nb N Nb N Nb N Nb N Nb N Nb N Nb N Nb N Nb N Nb N Nb N Nb N Nb N Nb N Nb N Nb N Nb N Nb N Nb N Nb N Nb N Nb N Nb N", "substrate_atoms": 180, "positions_from_the_learned_potential_A": [[-7.91, -2.79, 6.83], [-6.5, -1.96, 6.82], [-6.5, -3.5, 7.36], [-7.9, -1.26, 7.37], [-2.15, 3.76, 8.13], [-5.41, -2.39, 8.14], [-6.35, -0.84, 8.12], [-1.74, 1.48, 7.89], [-2.98, 5.3, 8.16], [-0.73, 0.56, 8.25], [-2.77, 2.39, 8.24], [-7.94, -1.08, 9.08], [-6.45, -3.66, 9.08], [-5.83, -6.65, 9.49], [-3.51, 1.91, 9.5], [-6.44, -1.91, 9.57], [-7.95, -2.82, 9.58], [-3.52, 0.2, 10.05], [-5.84, -4.94, 10.05], [-5.05, 0.01, 10.94], [-2.5, 1.41, 10.94], [-3.47, 2.93, 10.94], [-3.87, 5.32, 10.99], [-0.86, 1.5, 10.95], [-2.79, 4.38, 10.94], [-5.77, -1.41, 10.94], [-5.84, -4.93, 11.84], [-3.51, 0.19, 11.85], [-7.94, -2.82, 12.3], [-6.44, -1.91, 12.31], [-3.51, 1.92, 12.36], [-5.83, -6.65, 12.38], [-6.45, -3.64, 12.83], [-7.95, -1.1, 12.84], [-2.11, 3.83, 13.74], [-5.44, -2.41, 13.74], [-6.41, -0.89, 13.74], [-1.78, 1.49, 13.74], [-2.96, 5.34, 13.74], [-0.69, 0.56, 13.74], [-2.85, 2.44, 13.74], [-7.95, -1.1, 14.64], [-6.45, -3.64, 14.65], [-5.83, -6.65, 15.1], [-3.51, 1.92, 15.11], [-6.44, -1.91, 15.16], [-7.94, -2.82, 15.17], [-3.51, 0.19, 15.62], [-5.84, -4.93, 15.63], [-5.04, -0.0, 16.53], [-2.51, 1.42, 16.53], [-3.47, 2.94, 16.53], [-3.89, 5.32, 16.53], [-0.86, 1.51, 16.53], [-2.8, 4.39, 16.53], [-5.78, -1.4, 16.53], [-5.84, -4.93, 17.43], [-3.51, 0.19, 17.44], [-7.94, -2.82, 17.89], [-6.44, -1.91, 17.91], [-3.51, 1.92, 17.96], [-5.83, -6.65, 17.97], [-6.45, -3.64, 18.42], [-7.95, -1.1, 18.43], [-2.11, 3.85, 19.34], [-5.44, -2.42, 19.33], [-6.41, -0.91, 19.32], [-1.78, 1.48, 19.29], [-2.97, 5.32, 19.35], [-0.69, 0.55, 19.31], [-2.84, 2.44, 19.33], [-7.93, -1.12, 20.21], [-6.46, -3.65, 20.23], [-5.85, -6.66, 20.65], [-3.51, 1.97, 20.69], [-6.44, -1.94, 20.75], [-7.94, -2.82, 20.83], [-3.49, 0.19, 21.14], [-5.84, -4.92, 21.18], [-5.01, -0.1, 21.98], [-2.52, 1.44, 22.09], [-3.49, 3.0, 22.18], [-3.76, 5.48, 22.61], [-0.86, 1.53, 22.05], [-2.82, 4.44, 22.18], [-5.61, -1.52, 21.97], [-5.78, -4.99, 22.96], [-3.51, 0.19, 22.88], [-3.63, 1.79, 23.45], [-5.8, -6.68, 23.38], [-2.87, -2.79, 6.83], [-5.67, 5.7, 6.82], [-5.67, 4.17, 7.36], [-2.86, -1.26, 7.37], [-7.19, 3.76, 8.13], [-4.58, 5.27, 8.14], [-1.31, -0.84, 8.12], [-6.78, 1.48, 7.89], [-3.81, -2.36, 8.16], [-5.77, 0.56, 8.25], [-7.81, 2.39, 8.24], [-2.9, -1.08, 9.08], [-5.62, 4.01, 9.08], [-5.0, 1.02, 9.49], [-8.55, 1.91, 9.5], [-5.61, 5.76, 9.57], [-2.91, -2.82, 9.58], [-8.56, 0.2, 10.05], [-5.0, 2.72, 10.05], [-5.88, -7.66, 10.94], [-7.54, 1.41, 10.94], [-4.3, -4.74, 10.94], [-4.7, -2.35, 10.99], [-5.9, 1.5, 10.95], [-3.62, -3.28, 10.94], [-4.94, 6.26, 10.94], [-5.01, 2.73, 11.84], [-8.55, 0.19, 11.85], [-2.9, -2.82, 12.3], [-5.61, 5.76, 12.31], [-8.55, 1.92, 12.36], [-5.0, 1.02, 12.38], [-5.62, 4.02, 12.83], [-2.91, -1.1, 12.84], [-7.15, 3.83, 13.74], [-4.61, 5.25, 13.74], [-1.37, -0.89, 13.74], [-6.82, 1.49, 13.74], [-3.79, -2.33, 13.74], [-5.73, 0.56, 13.74], [-7.89, 2.44, 13.74], [-2.91, -1.1, 14.64], [-5.62, 4.02, 14.65], [-5.0, 1.02, 15.1], [-8.55, 1.92, 15.11], [-5.61, 5.76, 15.16], [-2.9, -2.82, 15.17], [-8.55, 0.19, 15.62], [-5.01, 2.73, 15.63], [-4.21, 7.66, 16.53], [-7.55, 1.42, 16.53], [-4.3, -4.73, 16.53], [-4.72, -2.35, 16.53], [-5.9, 1.51, 16.53], [-3.63, -3.28, 16.53], [-4.95, 6.27, 16.53], [-5.01, 2.73, 17.43], [-8.55, 0.19, 17.44], [-2.9, -2.82, 17.89], [-5.61, 5.76, 17.91], [-8.55, 1.92, 17.96], [-5.0, 1.02, 17.97], [-5.62, 4.02, 18.42], [-2.91, -1.1, 18.43], [-2.94, -3.82, 19.33], [-4.61, 5.25, 19.37], [-1.35, -0.92, 19.35], [-6.8, 1.49, 19.27], [-3.8, -2.33, 19.32], [-5.73, 0.55, 19.29], [-7.87, 2.44, 19.31], [-2.89, -1.11, 20.21], [-5.64, 4.04, 20.25], [-5.0, 1.03, 20.62], [-8.55, 1.9, 20.65], [-5.63, 5.75, 20.83], [-2.92, -2.8, 20.79], [-8.54, 0.17, 21.16], [-5.03, 2.76, 21.22], [-4.21, 7.61, 22.09], [-7.51, 1.39, 22.01], [-4.26, -4.74, 22.05], [-4.79, -2.5, 22.72], [-5.92, 1.44, 21.97], [-3.75, -3.28, 22.0], [-4.98, 6.25, 22.22], [-5.13, 2.65, 22.99], [-8.41, 0.16, 22.95], [-8.47, 1.92, 23.5], [-5.13, 0.95, 23.34], [-4.14, 4.57, 36.1], [-8.02, -2.14, 36.38], [-8.01, -2.14, 34.18], [-4.14, 4.57, 33.99], [-4.14, 4.57, 31.82], [-8.02, -2.14, 31.82], [-8.19, -2.17, 29.64], [-4.36, 4.62, 29.65], [-4.1, 4.69, 27.44], [-7.98, -2.08, 27.45], [-8.26, -1.98, 24.52], [-4.2, 4.73, 25.21], [-2.98, -2.14, 36.1], [-0.98, -1.18, 36.38], [-0.98, -1.18, 34.18], [-2.97, -2.14, 33.99], [-2.98, -2.14, 31.82], [-0.98, -1.18, 31.82], [-0.92, -0.99, 29.65], [-2.88, -2.02, 29.63], [-3.03, -2.19, 27.38], [-1.08, -1.18, 27.49], [-1.0, -1.02, 24.37], [-2.86, -2.06, 25.19], [-2.04, 0.73, 36.1], [-5.91, -5.97, 36.38], [-5.91, -5.97, 34.18], [-2.03, 0.73, 33.99], [-2.03, 0.73, 31.82], [-5.91, -5.98, 31.82], [-6.04, -5.99, 29.6], [-2.25, 0.79, 29.71], [-1.95, 0.79, 27.52], [-5.84, -5.92, 27.43], [-6.13, -5.81, 25.32], [-2.02, 0.74, 25.42], [-5.08, 1.69, 36.1], [-3.09, 2.65, 36.38], [-3.08, 2.65, 34.18], [-5.08, 1.69, 33.99], [-5.08, 1.69, 31.82], [-3.09, 2.65, 31.82], [-3.02, 2.85, 29.64], [-4.98, 1.82, 29.77], [-5.21, 1.6, 27.63], [-3.22, 2.63, 27.5], [-3.12, 2.79, 25.42], [-5.14, 1.77, 25.61], [-3.92, -5.02, 36.1], [-6.13, 3.61, 36.38], [-6.13, 3.61, 34.18], [-3.91, -5.02, 33.99], [-3.92, -5.02, 31.82], [-6.13, 3.61, 31.82], [-6.31, 3.6, 29.61], [-4.09, -4.99, 29.49], [-3.9, -4.87, 27.13], [-6.07, 3.63, 27.36], [-6.17, 3.69, 25.15], [-8.02, 2.57, 24.82], [-6.02, -1.18, 36.1], [-4.03, -0.22, 36.38], [-4.03, -0.22, 34.18], [-6.02, -1.18, 33.99], [-6.02, -1.18, 31.82], [-4.03, -0.23, 31.82], [-4.21, -0.25, 29.6], [-6.23, -1.18, 29.65], [-6.02, -1.09, 27.4], [-3.95, -0.21, 27.39], [-3.99, -0.07, 25.07], [-6.06, -1.23, 25.18], [-9.07, -0.22, 36.1], [-7.07, 0.73, 36.38], [-7.07, 0.73, 34.18], [-9.07, -0.23, 33.99], [-9.07, -0.23, 31.82], [-7.08, 0.73, 31.82], [-7.02, 0.88, 29.62], [-8.96, -0.12, 29.7], [-9.19, -0.29, 27.49], [-7.23, 0.78, 27.31], [-6.89, 0.62, 25.14], [-9.19, -0.32, 25.42], [-6.97, -4.06, 36.1], [-4.97, -3.1, 36.38], [-4.97, -3.1, 34.18], [-6.96, -4.06, 33.99], [-6.97, -4.06, 31.82], [-4.97, -3.1, 31.82], [-4.88, -2.95, 29.61], [-6.85, -3.95, 29.67], [-7.09, -4.04, 27.47], [-5.1, -3.05, 27.35], [-5.2, -3.17, 25.0], [-7.2, -3.84, 25.26]], "relaxed_positions_A": [[-7.91, -2.79, 6.83], [-6.5, -1.96, 6.82], [-6.5, -3.5, 7.36], [-7.9, -1.26, 7.37], [-2.15, 3.76, 8.13], [-5.41, -2.39, 8.14], [-6.35, -0.84, 8.12], [-1.74, 1.48, 7.89], [-2.98, 5.3, 8.16], [-0.73, 0.56, 8.25], [-2.77, 2.39, 8.24], [-7.94, -1.08, 9.08], [-6.45, -3.66, 9.08], [-5.83, -6.65, 9.49], [-3.51, 1.91, 9.5], [-6.44, -1.91, 9.57], [-7.95, -2.82, 9.58], [-3.52, 0.2, 10.05], [-5.84, -4.94, 10.05], [-5.05, 0.01, 10.94], [-2.5, 1.41, 10.94], [-3.47, 2.93, 10.94], [-3.87, 5.32, 10.99], [-0.86, 1.5, 10.95], [-2.79, 4.38, 10.94], [-5.77, -1.41, 10.94], [-5.84, -4.93, 11.84], [-3.51, 0.19, 11.85], [-7.94, -2.82, 12.3], [-6.44, -1.91, 12.31], [-3.51, 1.92, 12.36], [-5.83, -6.65, 12.38], [-6.45, -3.64, 12.83], [-7.95, -1.1, 12.84], [-2.11, 3.83, 13.74], [-5.44, -2.41, 13.74], [-6.41, -0.89, 13.74], [-1.78, 1.49, 13.74], [-2.96, 5.34, 13.74], [-0.69, 0.56, 13.74], [-2.85, 2.44, 13.74], [-7.95, -1.1, 14.64], [-6.45, -3.64, 14.65], [-5.83, -6.65, 15.1], [-3.51, 1.92, 15.11], [-6.44, -1.91, 15.16], [-7.94, -2.82, 15.17], [-3.51, 0.19, 15.62], [-5.84, -4.93, 15.63], [-5.04, -0.0, 16.53], [-2.51, 1.42, 16.53], [-3.47, 2.94, 16.53], [-3.89, 5.32, 16.53], [-0.86, 1.51, 16.53], [-2.8, 4.39, 16.53], [-5.78, -1.4, 16.53], [-5.84, -4.93, 17.43], [-3.51, 0.19, 17.44], [-7.94, -2.82, 17.89], [-6.44, -1.91, 17.91], [-3.51, 1.92, 17.96], [-5.83, -6.65, 17.97], [-6.45, -3.64, 18.42], [-7.95, -1.1, 18.43], [-2.11, 3.85, 19.35], [-5.44, -2.42, 19.34], [-6.41, -0.9, 19.33], [-1.79, 1.49, 19.31], [-2.97, 5.34, 19.35], [-0.7, 0.55, 19.31], [-2.85, 2.45, 19.32], [-7.94, -1.12, 20.22], [-6.46, -3.64, 20.23], [-5.84, -6.67, 20.65], [-3.49, 1.96, 20.69], [-6.45, -1.94, 20.77], [-7.95, -2.81, 20.84], [-3.5, 0.19, 21.14], [-5.84, -4.93, 21.19], [-5.03, -0.08, 22.01], [-2.51, 1.43, 22.08], [-3.47, 3.02, 22.2], [-3.78, 5.51, 22.6], [-0.84, 1.51, 22.04], [-2.81, 4.47, 22.22], [-5.67, -1.48, 22.02], [-5.8, -5.05, 22.96], [-3.51, 0.19, 22.89], [-3.58, 1.8, 23.46], [-5.8, -6.68, 23.36], [-2.87, -2.79, 6.83], [-5.67, 5.7, 6.82], [-5.67, 4.17, 7.36], [-2.86, -1.26, 7.37], [-7.19, 3.76, 8.13], [-4.58, 5.27, 8.14], [-1.31, -0.84, 8.12], [-6.78, 1.48, 7.89], [-3.81, -2.36, 8.16], [-5.77, 0.56, 8.25], [-7.81, 2.39, 8.24], [-2.9, -1.08, 9.08], [-5.62, 4.01, 9.08], [-5.0, 1.02, 9.49], [-8.55, 1.91, 9.5], [-5.61, 5.76, 9.57], [-2.91, -2.82, 9.58], [-8.56, 0.2, 10.05], [-5.0, 2.72, 10.05], [-5.88, -7.66, 10.94], [-7.54, 1.41, 10.94], [-4.3, -4.74, 10.94], [-4.7, -2.35, 10.99], [-5.9, 1.5, 10.95], [-3.62, -3.28, 10.94], [-4.94, 6.26, 10.94], [-5.01, 2.73, 11.84], [-8.55, 0.19, 11.85], [-2.9, -2.82, 12.3], [-5.61, 5.76, 12.31], [-8.55, 1.92, 12.36], [-5.0, 1.02, 12.38], [-5.62, 4.02, 12.83], [-2.91, -1.1, 12.84], [-7.15, 3.83, 13.74], [-4.61, 5.25, 13.74], [-1.37, -0.89, 13.74], [-6.82, 1.49, 13.74], [-3.79, -2.33, 13.74], [-5.73, 0.56, 13.74], [-7.89, 2.44, 13.74], [-2.91, -1.1, 14.64], [-5.62, 4.02, 14.65], [-5.0, 1.02, 15.1], [-8.55, 1.92, 15.11], [-5.61, 5.76, 15.16], [-2.9, -2.82, 15.17], [-8.55, 0.19, 15.62], [-5.01, 2.73, 15.63], [-4.21, 7.66, 16.53], [-7.55, 1.42, 16.53], [-4.3, -4.73, 16.53], [-4.72, -2.35, 16.53], [-5.9, 1.51, 16.53], [-3.63, -3.28, 16.53], [-4.95, 6.27, 16.53], [-5.01, 2.73, 17.43], [-8.55, 0.19, 17.44], [-2.9, -2.82, 17.89], [-5.61, 5.76, 17.91], [-8.55, 1.92, 17.96], [-5.0, 1.02, 17.97], [-5.62, 4.02, 18.42], [-2.91, -1.1, 18.43], [-2.93, -3.82, 19.34], [-4.61, 5.25, 19.36], [-1.37, -0.91, 19.34], [-6.82, 1.49, 19.29], [-3.8, -2.32, 19.33], [-5.74, 0.56, 19.3], [-7.88, 2.45, 19.31], [-2.9, -1.11, 20.22], [-5.62, 4.04, 20.25], [-4.99, 1.03, 20.63], [-8.55, 1.91, 20.66], [-5.63, 5.75, 20.83], [-2.9, -2.81, 20.81], [-8.52, 0.17, 21.17], [-5.02, 2.77, 21.23], [-4.18, 7.57, 22.08], [-7.51, 1.39, 22.01], [-4.27, -4.74, 22.08], [-4.74, -2.43, 22.6], [-5.9, 1.46, 21.98], [-3.7, -3.31, 22.07], [-4.99, 6.25, 22.2], [-5.12, 2.66, 23.02], [-8.41, 0.15, 22.95], [-8.46, 1.88, 23.49], [-5.1, 0.96, 23.36], [-4.11, 4.66, 36.11], [-7.98, -2.04, 36.39], [-7.98, -2.04, 34.19], [-4.1, 4.66, 34.0], [-4.11, 4.66, 31.83], [-7.99, -2.05, 31.83], [-8.05, -2.22, 29.67], [-4.27, 4.7, 29.7], [-4.08, 4.75, 27.52], [-7.92, -2.06, 27.49], [-8.15, -1.96, 24.47], [-4.1, 4.78, 25.26], [-2.95, -2.04, 36.11], [-0.95, -1.09, 36.39], [-0.95, -1.09, 34.19], [-2.94, -2.05, 34.0], [-2.94, -2.05, 31.83], [-0.95, -1.09, 31.83], [-0.87, -0.91, 29.68], [-2.77, -2.07, 29.59], [-2.91, -2.13, 27.35], [-1.0, -1.06, 27.51], [-0.9, -1.04, 24.41], [-2.68, -1.95, 25.26], [-2.0, 0.83, 36.11], [-5.88, -5.88, 36.39], [-5.88, -5.88, 34.19], [-2.0, 0.83, 34.0], [-2.0, 0.83, 31.83], [-5.88, -5.88, 31.83], [-5.89, -6.0, 29.66], [-2.15, 0.87, 29.7], [-1.89, 0.91, 27.53], [-5.71, -5.9, 27.48], [-6.03, -5.79, 25.35], [-1.94, 0.77, 25.44], [-5.05, 1.79, 36.11], [-3.05, 2.75, 36.39], [-3.05, 2.75, 34.19], [-5.05, 1.79, 34.0], [-5.05, 1.79, 31.83], [-3.06, 2.75, 31.83], [-2.96, 2.91, 29.67], [-4.89, 1.75, 29.78], [-5.15, 1.66, 27.67], [-3.13, 2.74, 27.49], [-3.05, 2.89, 25.39], [-5.02, 1.86, 25.66], [-3.89, -4.92, 36.11], [-6.1, 3.71, 36.39], [-6.1, 3.71, 34.19], [-3.88, -4.92, 34.0], [-3.89, -4.92, 31.83], [-6.1, 3.7, 31.83], [-6.18, 3.57, 29.67], [-3.98, -4.91, 29.5], [-3.8, -4.82, 27.13], [-6.0, 3.7, 27.41], [-6.11, 3.67, 25.14], [-8.02, 2.55, 24.82], [-5.99, -1.09, 36.11], [-4.0, -0.13, 36.39], [-3.99, -0.13, 34.19], [-5.99, -1.09, 34.0], [-5.99, -1.09, 31.83], [-4.0, -0.13, 31.83], [-4.05, -0.31, 29.66], [-6.13, -1.1, 29.67], [-5.95, -1.01, 27.49], [-3.9, -0.15, 27.43], [-3.88, 0.04, 25.13], [-6.05, -1.18, 25.3], [-9.04, -0.13, 36.11], [-7.04, 0.83, 36.39], [-7.04, 0.83, 34.19], [-9.03, -0.13, 34.0], [-9.04, -0.13, 31.83], [-7.04, 0.83, 31.83], [-6.98, 0.94, 29.62], [-8.86, -0.17, 29.69], [-9.08, -0.23, 27.47], [-7.16, 0.85, 27.31], [-6.76, 0.75, 25.14], [-9.14, -0.33, 25.44], [-6.93, -3.96, 36.11], [-4.94, -3.0, 36.39], [-4.94, -3.0, 34.19], [-6.93, -3.96, 34.0], [-6.93, -3.96, 31.83], [-4.94, -3.0, 31.83], [-4.84, -2.9, 29.69], [-6.75, -3.99, 29.62], [-6.93, -4.0, 27.38], [-4.96, -2.96, 27.38], [-5.15, -3.09, 25.15], [-7.13, -3.75, 25.21]], "largest_force_eV_per_A": 0.072}, "notes_on_the_results": {"warnings": ["Alone, the slab of B₄C has states deep in its gap, as a face that isn't fully reconstructed does. Its bare levels, the dipole and the work may therefore be far from a real surface's, and so may the line-up where the crystals hardly bond."]}, "run_times": ["structure search with the learned potential PET-MAD and D3 (276 atoms): 1,498 s on 16 vCPUs (AMD EPYC).", "r²SCAN+rVV10 potentials and edges of a bulk crystal in our DFT code (15 atoms): 5 s on 16 vCPUs (AMD EPYC).", "HSE06 band edges of a bulk crystal in our DFT code (15 atoms): 6 s on 16 vCPUs (AMD EPYC).", "r²SCAN+rVV10 relaxation of a slab in our DFT code, 7 runs (96 to 276 atoms): 208 to 1,768 s each on 16 vCPUs (AMD EPYC, Intel Xeon).", "r²SCAN+rVV10 single point of a slab in our DFT code, 5 runs (96 to 276 atoms): 63 to 500 s each on 16 vCPUs (AMD EPYC, Intel Xeon)."]}